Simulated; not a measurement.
{"series": "NH₂ replaced by X (1.5 per nm², or 1/3 for each (1×1) cell of the unreconstructed face), on β-Si₃N₄(10-10) with 4.5 NH₂ and 4.5 NH per nm²", "what_changes": "the halogen X", "about": "These values are gathered from the members' own records, and the series may have further members that aren't given here. A pair of members is compared in the methods that have both. The methods disagree on it if two put it in opposite orders, each by more than any stated margin, and it's otherwise too close to tell if one is within that margin. Signs are counted likewise. A percentage is null where the mean size is within the margin. Agreement between methods doesn't show that they're right.", "quantities": [{"quantity": "the mean energy of NH₂(surface) + HX(g) → X(surface) + NH₃(g), in eV", "methods_and_checks": ["r²SCAN+rVV10, on the lowest structures that a search on learned potentials and DFT's relaxations found. A mean or a change counts from the starting surface. RPBE, rev-vdW-DF2 and HSE06 are single points on the r²SCAN+rVV10 structures and lattice, and of those only rev-vdW-DF2 has dispersion. The cell keeps the untreated lattice, so a modified layer can be strained. Energies have no zero-point, thermal or spin–orbit terms, and none is a barrier. These values haven't been checked against measurements."], "members": [{"member": "F", "note": "The added atoms lie on the surface, and break none of its back bonds.", "r²SCAN+rVV10": -1.15, "RPBE": -1.2, "rev-vdW-DF2": -1.06, "HSE06": -1.15}, {"member": "Cl", "note": "The added atoms lie on the surface, and break none of its back bonds.", "r²SCAN+rVV10": -0.31, "RPBE": -0.31, "rev-vdW-DF2": -0.29, "HSE06": -0.3}, {"member": "Br", "note": "The added atoms lie on the surface, and break none of its back bonds.", "r²SCAN+rVV10": -0.17, "RPBE": -0.16, "rev-vdW-DF2": -0.16, "HSE06": -0.15}], "agreement": {"margin": 0.03, "all methods": {"on_each_member's_sign": {"agree": 3, "disagree": 0}, "on_each_pair's_order": {"agree": 3, "disagree": 0}}, "RPBE against r²SCAN+rVV10": {"on_each_member's_sign": {"agree": 3, "disagree": 0}, "on_each_pair's_order": {"agree": 3, "disagree": 0}, "mean_difference": -0.0133, "mean_absolute_difference_as_percent_of_the_mean_size": 3.7, "mean_absolute_difference_in_changes_between_members_as_percent_of_their_mean_size": 6.1}, "rev-vdW-DF2 against r²SCAN+rVV10": {"on_each_member's_sign": {"agree": 3, "disagree": 0}, "on_each_pair's_order": {"agree": 3, "disagree": 0}, "mean_difference": 0.04, "mean_absolute_difference_as_percent_of_the_mean_size": 7.4, "mean_absolute_difference_in_changes_between_members_as_percent_of_their_mean_size": 8.2}, "HSE06 against r²SCAN+rVV10": {"on_each_member's_sign": {"agree": 3, "disagree": 0}, "on_each_pair's_order": {"agree": 3, "disagree": 0}, "mean_difference": 0.01, "mean_absolute_difference_as_percent_of_the_mean_size": 1.8, "mean_absolute_difference_in_changes_between_members_as_percent_of_their_mean_size": 2.0}}}, {"quantity": "the rise of the vacuum level over the slab's inside, in eV", "methods_and_checks": ["r²SCAN+rVV10, on the lowest structures that a search on learned potentials and DFT's relaxations found. A mean or a change counts from the starting surface. RPBE, rev-vdW-DF2 and HSE06 are single points on the r²SCAN+rVV10 structures and lattice, and of those only rev-vdW-DF2 has dispersion. The cell keeps the untreated lattice, so a modified layer can be strained. Energies have no zero-point, thermal or spin–orbit terms, and none is a barrier. These values haven't been checked against measurements."], "members": [{"member": "F", "r²SCAN+rVV10": 0.4, "RPBE": 0.39, "rev-vdW-DF2": 0.38, "HSE06": 0.42}, {"member": "Cl", "r²SCAN+rVV10": 0.6, "RPBE": 0.59, "rev-vdW-DF2": 0.58, "HSE06": 0.61}, {"member": "Br", "r²SCAN+rVV10": 0.68, "RPBE": 0.66, "rev-vdW-DF2": 0.64, "HSE06": 0.68}], "agreement": {"margin": 0.03, "all methods": {"on_each_member's_sign": {"agree": 3, "disagree": 0}, "on_each_pair's_order": {"agree": 3, "disagree": 0}}, "RPBE against r²SCAN+rVV10": {"on_each_member's_sign": {"agree": 3, "disagree": 0}, "on_each_pair's_order": {"agree": 3, "disagree": 0}, "mean_difference": -0.0133, "mean_absolute_difference_as_percent_of_the_mean_size": 2.4, "mean_absolute_difference_in_changes_between_members_as_percent_of_their_mean_size": 3.6}, "rev-vdW-DF2 against r²SCAN+rVV10": {"on_each_member's_sign": {"agree": 3, "disagree": 0}, "on_each_pair's_order": {"agree": 3, "disagree": 0}, "mean_difference": -0.0267, "mean_absolute_difference_as_percent_of_the_mean_size": 4.8, "mean_absolute_difference_in_changes_between_members_as_percent_of_their_mean_size": 7.1}, "HSE06 against r²SCAN+rVV10": {"on_each_member's_sign": {"agree": 3, "disagree": 0}, "on_each_pair's_order": {"agree": 3, "disagree": 0}, "mean_difference": 0.01, "mean_absolute_difference_as_percent_of_the_mean_size": 1.8, "mean_absolute_difference_in_changes_between_members_as_percent_of_their_mean_size": 7.1}}}]}